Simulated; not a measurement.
{"series": "Thermal ALD on PtSi(011) with SiH4", "what_changes": "the metal's precursor", "about": "These values are gathered from the members' own records, and the series may have further members that aren't given here. A pair of members is compared in the methods that have both. The methods disagree on it if two put it in opposite orders, each by more than any stated margin, and it's otherwise too close to tell if one is within that margin. Signs are counted likewise. A percentage is null where the mean size is within the margin. Agreement between methods doesn't show that they're right.", "quantities": [{"quantity": "the lowest temperature at which the film grows, limited or not, in K", "methods_and_checks": ["Our own mean-field simulations of thermal ALD on one face of the film, every 25 °C from 50 to 650 °C, with rate constants from plane-wave DFT: rev-vdW-DF2's structures and vibrations, and each functional's single points. The model has only the film's own surface and buries free carbon only where a quantity says so, so it can miss the decomposition that ends a real window. It assumes that by-products never return, so that an uphill cycle can run, that a dose of Si or B limits itself, and that just one layer of a compound film can react in a cycle, and mixes freely. It also assumes that H and a co-reactant's own species don't crowd the precursor's, though in DFT's layers they do. Many windows rest on that, so a note gives rev-vdW-DF2's value with shared crowding where it differs. Each cycle has its own list of steps, whose choice can change a carbon-bearing precursor's growth hundreds of times, and decide whether there is any. A full layer can jam, since a step's products need their whole size in it, which can give a false lack of growth. Growth can be very sensitive to those sizes: making one residue 7% smaller cut one cycle's a hundredfold, and giving fragments that differ only in H their own sizes, in place of one, moved some onsets by over 200 K, in several functionals alike. Growth counts as the film's where it's near its composition, the precursor doesn't go on depositing with its residues, and no one foreign solid stays favoured, with over one atom a nm² of its foreign elements on the face, through all the doses (in unlimited growth, the precursor's) of the last cycle, or of most of the last ones where they swing. One usually is after some dose, so a real film may be impure. Growth doesn't count as self-limited where a longer dose of the precursor, or of a co-reactant with Al or Zn, was found to raise the deposit steeply, to several layers. All four functionals put every checked deposition from a halide, a carbonyl or RuO4 too far uphill, by about half of its enthalpy's mean size, so a lack of growth, or etching, may be false even where they agree. This model missed our pass mark against published processes (70% of each outcome right, and temperatures within 50 K, better than guessing their median and 75% in order). So did an earlier version, whose cases guided its changes. It ran at its own doses, on flat faces, and is fitted to no case, but wasn't built blind to any. Growth counted, self-limited or not, at any temperature that the paper tried, unless one foreign solid stayed favoured. The figures are rev-vdW-DF2's. Its new cases are too few for a pass. Of 6 processes that grew the metal, it grew it in 3, but all of those are just old cases with one more dose. In 6 that grew an oxide or a nitride, it grew no metal, but nothing else either. For 7 precursors, its temperatures of decomposition were a mean 219 K from the published ones (42% of the absolute temperature; +162 K with its sign), or 120 K (23%; +40 K) if their carbon can become graphite, against 85 K for guessing their median. Many of the published ones are only upper bounds, and one is disputed. On the old cases, which are no test of the changes, it grew the metal in 19 of the 24 that did (RPBE in 4, and rev-vdW-DF2 in 2 if every adsorbate crowds every other), and wrongly in 3 of the 11 that didn't. It was off by 78 K (16%; +58 K) in 18 lowest reported temperatures of growth, against 47 K for guessing, and by 267 K (50%; +255 K) in 8 of decomposition, or 126 K (24%; +37 K) with graphite, against 86 K. Temperatures outside 50 to 650 °C count as those ends, and without graphite 9 of the 15 precursors didn't decompose below 650 °C. Most of the processes that grew the metal burn the ligands of Ru, Rh or Ir, and none confirms the model's growth from a chloride, or of a silicide or an aluminide. The model also missed our pass mark on published processes for Co, Cu, Ni, Pt, W and four nitrides, with no silicide or aluminide among them. They were listed beforehand, but the model was then changed after runs on closely related cycles, and a few weren't calculated. In rev-vdW-DF2 it grew the metal in 13 of 15 that did (7 if every adsorbate crowds every other, and 4 in RPBE), though two of those were only a Cu precursor's own decomposition. The count stayed at 13 until more of nitrogen's steps were added, which made it 14, but that came after these results had been seen, so the gain is no test. It grew the metal in just 2 of 12 more that had been set aside as poorer tests. It grew a conducting nitride in 2 of 10 that did, and only from 450 °C. Of 28 that gave an oxide, another nitride or nothing, it wrongly grew the conductor in 11 (4 with that crowding), and nothing in 14. With O₂ or O₃ as the only co-reactant, all 12 processes of Co, Cu, Ni and W really gave oxides, but it gave the metal in 7. It was off by a mean 122 K (23% of the absolute temperature; +89 K with its sign) in 11 lowest reported temperatures of growth, most of all on the nitrides, against 79 K for guessing their median. In 11 temperatures of decomposition, many only bounds and none on Cu or Ni, it was off by 264 K (51%; +264 K), or 135 K (26%; +84 K) with graphite, against 66 K. Those figures count as 650 °C the 2 that didn't grow below that, and the 7 that didn't decompose (1 with graphite)."]}, {"quantity": "the lowest temperature at which the precursor by itself goes on depositing its metal, or a carbide, nitride, oxide or phosphide of it, in K", "methods_and_checks": ["Our own mean-field simulations of thermal ALD on one face of the film, every 25 °C from 50 to 650 °C, with rate constants from plane-wave DFT: rev-vdW-DF2's structures and vibrations, and each functional's single points. The model has only the film's own surface and buries free carbon only where a quantity says so, so it can miss the decomposition that ends a real window. It assumes that by-products never return, so that an uphill cycle can run, that a dose of Si or B limits itself, and that just one layer of a compound film can react in a cycle, and mixes freely. It also assumes that H and a co-reactant's own species don't crowd the precursor's, though in DFT's layers they do. Many windows rest on that, so a note gives rev-vdW-DF2's value with shared crowding where it differs. Each cycle has its own list of steps, whose choice can change a carbon-bearing precursor's growth hundreds of times, and decide whether there is any. A full layer can jam, since a step's products need their whole size in it, which can give a false lack of growth. Growth can be very sensitive to those sizes: making one residue 7% smaller cut one cycle's a hundredfold, and giving fragments that differ only in H their own sizes, in place of one, moved some onsets by over 200 K, in several functionals alike. Growth counts as the film's where it's near its composition, the precursor doesn't go on depositing with its residues, and no one foreign solid stays favoured, with over one atom a nm² of its foreign elements on the face, through all the doses (in unlimited growth, the precursor's) of the last cycle, or of most of the last ones where they swing. One usually is after some dose, so a real film may be impure. Growth doesn't count as self-limited where a longer dose of the precursor, or of a co-reactant with Al or Zn, was found to raise the deposit steeply, to several layers. All four functionals put every checked deposition from a halide, a carbonyl or RuO4 too far uphill, by about half of its enthalpy's mean size, so a lack of growth, or etching, may be false even where they agree. This model missed our pass mark against published processes (70% of each outcome right, and temperatures within 50 K, better than guessing their median and 75% in order). So did an earlier version, whose cases guided its changes. It ran at its own doses, on flat faces, and is fitted to no case, but wasn't built blind to any. Growth counted, self-limited or not, at any temperature that the paper tried, unless one foreign solid stayed favoured. The figures are rev-vdW-DF2's. Its new cases are too few for a pass. Of 6 processes that grew the metal, it grew it in 3, but all of those are just old cases with one more dose. In 6 that grew an oxide or a nitride, it grew no metal, but nothing else either. For 7 precursors, its temperatures of decomposition were a mean 219 K from the published ones (42% of the absolute temperature; +162 K with its sign), or 120 K (23%; +40 K) if their carbon can become graphite, against 85 K for guessing their median. Many of the published ones are only upper bounds, and one is disputed. On the old cases, which are no test of the changes, it grew the metal in 19 of the 24 that did (RPBE in 4, and rev-vdW-DF2 in 2 if every adsorbate crowds every other), and wrongly in 3 of the 11 that didn't. It was off by 78 K (16%; +58 K) in 18 lowest reported temperatures of growth, against 47 K for guessing, and by 267 K (50%; +255 K) in 8 of decomposition, or 126 K (24%; +37 K) with graphite, against 86 K. Temperatures outside 50 to 650 °C count as those ends, and without graphite 9 of the 15 precursors didn't decompose below 650 °C. Most of the processes that grew the metal burn the ligands of Ru, Rh or Ir, and none confirms the model's growth from a chloride, or of a silicide or an aluminide. The model also missed our pass mark on published processes for Co, Cu, Ni, Pt, W and four nitrides, with no silicide or aluminide among them. They were listed beforehand, but the model was then changed after runs on closely related cycles, and a few weren't calculated. In rev-vdW-DF2 it grew the metal in 13 of 15 that did (7 if every adsorbate crowds every other, and 4 in RPBE), though two of those were only a Cu precursor's own decomposition. The count stayed at 13 until more of nitrogen's steps were added, which made it 14, but that came after these results had been seen, so the gain is no test. It grew the metal in just 2 of 12 more that had been set aside as poorer tests. It grew a conducting nitride in 2 of 10 that did, and only from 450 °C. Of 28 that gave an oxide, another nitride or nothing, it wrongly grew the conductor in 11 (4 with that crowding), and nothing in 14. With O₂ or O₃ as the only co-reactant, all 12 processes of Co, Cu, Ni and W really gave oxides, but it gave the metal in 7. It was off by a mean 122 K (23% of the absolute temperature; +89 K with its sign) in 11 lowest reported temperatures of growth, most of all on the nitrides, against 79 K for guessing their median. In 11 temperatures of decomposition, many only bounds and none on Cu or Ni, it was off by 264 K (51%; +264 K), or 135 K (26%; +84 K) with graphite, against 66 K. Those figures count as 650 °C the 2 that didn't grow below that, and the 7 that didn't decompose (1 with graphite)."], "members": [{"member": "Pt(CH2CHCH2)2", "note": "With shared crowding, 848 K. Any metal from the precursor by itself grows at this compound face's rates, though it would soon cover the face, so such growth may be false. The precursor's carbon has no sink in the model's main runs, so any that stays shuts the face, and limits the growth by assumption. A lack of deposition by the precursor alone, or a window's upper end, is therefore no sign that it's stable. In the other limit, if its carbon can also become graphite with no barrier, which may be too easy, the precursor alone first goes on depositing at 450 °C in rev-vdW-DF2.", "rev-vdW-DF2": 723.0, "RPBE": 773.0}, {"member": "Pt(CH3)2(CO)2", "note": "Any metal from the precursor by itself grows at this compound face's rates, though it would soon cover the face, so such growth may be false. The precursor's carbon has no sink in the model's main runs, so any that stays shuts the face, and limits the growth by assumption. A lack of deposition by the precursor alone, or a window's upper end, is therefore no sign that it's stable. In the other limit, if its carbon can also become graphite with no barrier, which may be too easy, the precursor alone first goes on depositing at 275 °C in rev-vdW-DF2.", "rev-vdW-DF2": 548.0, "r²SCAN+rVV10": 548.0, "optB88-vdW": 548.0, "RPBE": 623.0}, {"member": "Pt(CH3)2(cod)", "note": "No temperature can be given in rev-vdW-DF2 and r²SCAN+rVV10. Any metal from the precursor by itself grows at this compound face's rates, though it would soon cover the face, so such growth may be false. The precursor's carbon has no sink in the model's main runs, so any that stays shuts the face, and limits the growth by assumption. A lack of deposition by the precursor alone, or a window's upper end, is therefore no sign that it's stable. In the other limit, if its carbon can also become graphite with no barrier, which may be too easy, the precursor alone first goes on depositing at 550 °C in rev-vdW-DF2.", "RPBE": 873.0}, {"member": "Pt(CH3)3Cp", "note": "No temperature can be given in rev-vdW-DF2, r²SCAN+rVV10, optB88-vdW and RPBE. The precursor's carbon has no sink in the model's main runs, so any that stays shuts the face, and limits the growth by assumption. A lack of deposition by the precursor alone, or a window's upper end, is therefore no sign that it's stable. In the other limit, if its carbon can also become graphite with no barrier, which may be too easy, the precursor alone first goes on depositing at 650 °C in rev-vdW-DF2."}, {"member": "Pt(MeCp)(CH3)3", "note": "No temperature can be given in rev-vdW-DF2, r²SCAN+rVV10 and RPBE. Any metal from the precursor by itself grows at this compound face's rates, though it would soon cover the face, so such growth may be false. The precursor's carbon has no sink in the model's main runs, so any that stays shuts the face, and limits the growth by assumption. A lack of deposition by the precursor alone, or a window's upper end, is therefore no sign that it's stable. In the other limit, if its carbon can also become graphite with no barrier, which may be too easy, the precursor alone still stops up to 650 °C in rev-vdW-DF2. Other residues, or fragments that don't reach bare C, can still shut the face, so that is no sign of stability either."}, {"member": "Pt(PF3)4", "note": "With shared crowding, none. Any metal from the precursor by itself grows at this compound face's rates, though it would soon cover the face, so such growth may be false.", "rev-vdW-DF2": 523.0, "r²SCAN+rVV10": 598.0, "optB88-vdW": 498.0}, {"member": "Pt(acac)2", "note": "No temperature can be given in rev-vdW-DF2, r²SCAN+rVV10, optB88-vdW and RPBE. The precursor's carbon has no sink in the model's main runs, so any that stays shuts the face, and limits the growth by assumption. A lack of deposition by the precursor alone, or a window's upper end, is therefore no sign that it's stable. In the other limit, if its carbon can also become graphite with no barrier, which may be too easy, the precursor alone still stops up to 650 °C in rev-vdW-DF2. Other residues, or fragments that don't reach bare C, can still shut the face, so that is no sign of stability either. Near or below the simulated amounts of O*, DFT's layers rebuild the face or react, so their saturation is unsure, and a real face may go on reacting."}, {"member": "PtCl2(CO)2", "note": "Any metal from the precursor by itself grows at this compound face's rates, though it would soon cover the face, so such growth may be false. The precursor's carbon has no sink in the model's main runs, so any that stays shuts the face, and limits the growth by assumption. A lack of deposition by the precursor alone, or a window's upper end, is therefore no sign that it's stable. In the other limit, if its carbon can also become graphite with no barrier, which may be too easy, the precursor alone first goes on depositing at 450 °C in rev-vdW-DF2. Near or below the simulated amounts of Pt*, DFT's layers rebuild the face or react, so their saturation is unsure, and a real face may go on reacting.", "rev-vdW-DF2": 723.0, "r²SCAN+rVV10": 798.0, "optB88-vdW": 723.0, "RPBE": 773.0}, {"member": "PtF6", "note": "That rate is an upper bound, and the pressure can be several powers of ten off, so any etching, onset or end of growth there is unsure. Near or below the simulated amounts of Pt* and F*, DFT's layers rebuild the face or react, so their saturation is unsure, and a real face may go on reacting."}]}, {"quantity": "the lowest temperature at which one dose of the precursor by itself leaves a C atom a nm² in broken ligands, in K", "methods_and_checks": ["Our own mean-field simulations of thermal ALD on one face of the film, every 25 °C from 50 to 650 °C, with rate constants from plane-wave DFT: rev-vdW-DF2's structures and vibrations, and each functional's single points. The model has only the film's own surface and buries free carbon only where a quantity says so, so it can miss the decomposition that ends a real window. It assumes that by-products never return, so that an uphill cycle can run, that a dose of Si or B limits itself, and that just one layer of a compound film can react in a cycle, and mixes freely. It also assumes that H and a co-reactant's own species don't crowd the precursor's, though in DFT's layers they do. Many windows rest on that, so a note gives rev-vdW-DF2's value with shared crowding where it differs. Each cycle has its own list of steps, whose choice can change a carbon-bearing precursor's growth hundreds of times, and decide whether there is any. A full layer can jam, since a step's products need their whole size in it, which can give a false lack of growth. Growth can be very sensitive to those sizes: making one residue 7% smaller cut one cycle's a hundredfold, and giving fragments that differ only in H their own sizes, in place of one, moved some onsets by over 200 K, in several functionals alike. Growth counts as the film's where it's near its composition, the precursor doesn't go on depositing with its residues, and no one foreign solid stays favoured, with over one atom a nm² of its foreign elements on the face, through all the doses (in unlimited growth, the precursor's) of the last cycle, or of most of the last ones where they swing. One usually is after some dose, so a real film may be impure. Growth doesn't count as self-limited where a longer dose of the precursor, or of a co-reactant with Al or Zn, was found to raise the deposit steeply, to several layers. All four functionals put every checked deposition from a halide, a carbonyl or RuO4 too far uphill, by about half of its enthalpy's mean size, so a lack of growth, or etching, may be false even where they agree. This model missed our pass mark against published processes (70% of each outcome right, and temperatures within 50 K, better than guessing their median and 75% in order). So did an earlier version, whose cases guided its changes. It ran at its own doses, on flat faces, and is fitted to no case, but wasn't built blind to any. Growth counted, self-limited or not, at any temperature that the paper tried, unless one foreign solid stayed favoured. The figures are rev-vdW-DF2's. Its new cases are too few for a pass. Of 6 processes that grew the metal, it grew it in 3, but all of those are just old cases with one more dose. In 6 that grew an oxide or a nitride, it grew no metal, but nothing else either. For 7 precursors, its temperatures of decomposition were a mean 219 K from the published ones (42% of the absolute temperature; +162 K with its sign), or 120 K (23%; +40 K) if their carbon can become graphite, against 85 K for guessing their median. Many of the published ones are only upper bounds, and one is disputed. On the old cases, which are no test of the changes, it grew the metal in 19 of the 24 that did (RPBE in 4, and rev-vdW-DF2 in 2 if every adsorbate crowds every other), and wrongly in 3 of the 11 that didn't. It was off by 78 K (16%; +58 K) in 18 lowest reported temperatures of growth, against 47 K for guessing, and by 267 K (50%; +255 K) in 8 of decomposition, or 126 K (24%; +37 K) with graphite, against 86 K. Temperatures outside 50 to 650 °C count as those ends, and without graphite 9 of the 15 precursors didn't decompose below 650 °C. Most of the processes that grew the metal burn the ligands of Ru, Rh or Ir, and none confirms the model's growth from a chloride, or of a silicide or an aluminide. The model also missed our pass mark on published processes for Co, Cu, Ni, Pt, W and four nitrides, with no silicide or aluminide among them. They were listed beforehand, but the model was then changed after runs on closely related cycles, and a few weren't calculated. In rev-vdW-DF2 it grew the metal in 13 of 15 that did (7 if every adsorbate crowds every other, and 4 in RPBE), though two of those were only a Cu precursor's own decomposition. The count stayed at 13 until more of nitrogen's steps were added, which made it 14, but that came after these results had been seen, so the gain is no test. It grew the metal in just 2 of 12 more that had been set aside as poorer tests. It grew a conducting nitride in 2 of 10 that did, and only from 450 °C. Of 28 that gave an oxide, another nitride or nothing, it wrongly grew the conductor in 11 (4 with that crowding), and nothing in 14. With O₂ or O₃ as the only co-reactant, all 12 processes of Co, Cu, Ni and W really gave oxides, but it gave the metal in 7. It was off by a mean 122 K (23% of the absolute temperature; +89 K with its sign) in 11 lowest reported temperatures of growth, most of all on the nitrides, against 79 K for guessing their median. In 11 temperatures of decomposition, many only bounds and none on Cu or Ni, it was off by 264 K (51%; +264 K), or 135 K (26%; +84 K) with graphite, against 66 K. Those figures count as 650 °C the 2 that didn't grow below that, and the 7 that didn't decompose (1 with graphite)."], "members": [{"member": "Pt(CH2CHCH2)2", "note": "Perhaps lower in rev-vdW-DF2, r²SCAN+rVV10, optB88-vdW and RPBE. With shared crowding, 373 K. Any metal from the precursor by itself grows at this compound face's rates, though it would soon cover the face, so such growth may be false. The precursor's carbon has no sink in the model's main runs, so any that stays shuts the face, and limits the growth by assumption. A lack of deposition by the precursor alone, or a window's upper end, is therefore no sign that it's stable. In the other limit, if its carbon can also become graphite with no barrier, which may be too easy, the precursor alone first goes on depositing at 450 °C in rev-vdW-DF2.", "rev-vdW-DF2": 323.0, "r²SCAN+rVV10": 323.0, "optB88-vdW": 323.0, "RPBE": 323.0}, {"member": "Pt(CH3)2(CO)2", "note": "Any metal from the precursor by itself grows at this compound face's rates, though it would soon cover the face, so such growth may be false. The precursor's carbon has no sink in the model's main runs, so any that stays shuts the face, and limits the growth by assumption. A lack of deposition by the precursor alone, or a window's upper end, is therefore no sign that it's stable. In the other limit, if its carbon can also become graphite with no barrier, which may be too easy, the precursor alone first goes on depositing at 275 °C in rev-vdW-DF2."}, {"member": "Pt(CH3)2(cod)", "note": "Any metal from the precursor by itself grows at this compound face's rates, though it would soon cover the face, so such growth may be false. The precursor's carbon has no sink in the model's main runs, so any that stays shuts the face, and limits the growth by assumption. A lack of deposition by the precursor alone, or a window's upper end, is therefore no sign that it's stable. In the other limit, if its carbon can also become graphite with no barrier, which may be too easy, the precursor alone first goes on depositing at 550 °C in rev-vdW-DF2.", "rev-vdW-DF2": 348.0, "r²SCAN+rVV10": 398.0, "optB88-vdW": 348.0, "RPBE": 548.0}, {"member": "Pt(CH3)3Cp", "note": "Perhaps lower in optB88-vdW. The precursor's carbon has no sink in the model's main runs, so any that stays shuts the face, and limits the growth by assumption. A lack of deposition by the precursor alone, or a window's upper end, is therefore no sign that it's stable. In the other limit, if its carbon can also become graphite with no barrier, which may be too easy, the precursor alone first goes on depositing at 650 °C in rev-vdW-DF2.", "rev-vdW-DF2": 398.0, "r²SCAN+rVV10": 348.0, "optB88-vdW": 323.0}, {"member": "Pt(MeCp)(CH3)3", "note": "Perhaps lower in rev-vdW-DF2, r²SCAN+rVV10 and optB88-vdW. With shared crowding, 348 K. Any metal from the precursor by itself grows at this compound face's rates, though it would soon cover the face, so such growth may be false. The precursor's carbon has no sink in the model's main runs, so any that stays shuts the face, and limits the growth by assumption. A lack of deposition by the precursor alone, or a window's upper end, is therefore no sign that it's stable. In the other limit, if its carbon can also become graphite with no barrier, which may be too easy, the precursor alone still stops up to 650 °C in rev-vdW-DF2. Other residues, or fragments that don't reach bare C, can still shut the face, so that is no sign of stability either.", "rev-vdW-DF2": 323.0, "r²SCAN+rVV10": 323.0, "optB88-vdW": 323.0}, {"member": "Pt(acac)2", "note": "Perhaps lower in rev-vdW-DF2, r²SCAN+rVV10 and optB88-vdW. The precursor's carbon has no sink in the model's main runs, so any that stays shuts the face, and limits the growth by assumption. A lack of deposition by the precursor alone, or a window's upper end, is therefore no sign that it's stable. In the other limit, if its carbon can also become graphite with no barrier, which may be too easy, the precursor alone still stops up to 650 °C in rev-vdW-DF2. Other residues, or fragments that don't reach bare C, can still shut the face, so that is no sign of stability either. Near or below the simulated amounts of O*, DFT's layers rebuild the face or react, so their saturation is unsure, and a real face may go on reacting.", "rev-vdW-DF2": 323.0, "r²SCAN+rVV10": 323.0, "optB88-vdW": 323.0}, {"member": "PtCl2(CO)2", "note": "Any metal from the precursor by itself grows at this compound face's rates, though it would soon cover the face, so such growth may be false. The precursor's carbon has no sink in the model's main runs, so any that stays shuts the face, and limits the growth by assumption. A lack of deposition by the precursor alone, or a window's upper end, is therefore no sign that it's stable. In the other limit, if its carbon can also become graphite with no barrier, which may be too easy, the precursor alone first goes on depositing at 450 °C in rev-vdW-DF2. Near or below the simulated amounts of Pt*, DFT's layers rebuild the face or react, so their saturation is unsure, and a real face may go on reacting."}]}, {"quantity": "the lowest temperature at which the precursor by itself goes on depositing if its carbon can also become graphite with no barrier, in K", "methods_and_checks": ["Our own mean-field simulations of thermal ALD on one face of the film, every 25 °C from 50 to 650 °C, with rate constants from plane-wave DFT: rev-vdW-DF2's structures and vibrations, and each functional's single points. The model has only the film's own surface and buries free carbon only where a quantity says so, so it can miss the decomposition that ends a real window. It assumes that by-products never return, so that an uphill cycle can run, that a dose of Si or B limits itself, and that just one layer of a compound film can react in a cycle, and mixes freely. It also assumes that H and a co-reactant's own species don't crowd the precursor's, though in DFT's layers they do. Many windows rest on that, so a note gives rev-vdW-DF2's value with shared crowding where it differs. Each cycle has its own list of steps, whose choice can change a carbon-bearing precursor's growth hundreds of times, and decide whether there is any. A full layer can jam, since a step's products need their whole size in it, which can give a false lack of growth. Growth can be very sensitive to those sizes: making one residue 7% smaller cut one cycle's a hundredfold, and giving fragments that differ only in H their own sizes, in place of one, moved some onsets by over 200 K, in several functionals alike. Growth counts as the film's where it's near its composition, the precursor doesn't go on depositing with its residues, and no one foreign solid stays favoured, with over one atom a nm² of its foreign elements on the face, through all the doses (in unlimited growth, the precursor's) of the last cycle, or of most of the last ones where they swing. One usually is after some dose, so a real film may be impure. Growth doesn't count as self-limited where a longer dose of the precursor, or of a co-reactant with Al or Zn, was found to raise the deposit steeply, to several layers. All four functionals put every checked deposition from a halide, a carbonyl or RuO4 too far uphill, by about half of its enthalpy's mean size, so a lack of growth, or etching, may be false even where they agree. This model missed our pass mark against published processes (70% of each outcome right, and temperatures within 50 K, better than guessing their median and 75% in order). So did an earlier version, whose cases guided its changes. It ran at its own doses, on flat faces, and is fitted to no case, but wasn't built blind to any. Growth counted, self-limited or not, at any temperature that the paper tried, unless one foreign solid stayed favoured. The figures are rev-vdW-DF2's. Its new cases are too few for a pass. Of 6 processes that grew the metal, it grew it in 3, but all of those are just old cases with one more dose. In 6 that grew an oxide or a nitride, it grew no metal, but nothing else either. For 7 precursors, its temperatures of decomposition were a mean 219 K from the published ones (42% of the absolute temperature; +162 K with its sign), or 120 K (23%; +40 K) if their carbon can become graphite, against 85 K for guessing their median. Many of the published ones are only upper bounds, and one is disputed. On the old cases, which are no test of the changes, it grew the metal in 19 of the 24 that did (RPBE in 4, and rev-vdW-DF2 in 2 if every adsorbate crowds every other), and wrongly in 3 of the 11 that didn't. It was off by 78 K (16%; +58 K) in 18 lowest reported temperatures of growth, against 47 K for guessing, and by 267 K (50%; +255 K) in 8 of decomposition, or 126 K (24%; +37 K) with graphite, against 86 K. Temperatures outside 50 to 650 °C count as those ends, and without graphite 9 of the 15 precursors didn't decompose below 650 °C. Most of the processes that grew the metal burn the ligands of Ru, Rh or Ir, and none confirms the model's growth from a chloride, or of a silicide or an aluminide. The model also missed our pass mark on published processes for Co, Cu, Ni, Pt, W and four nitrides, with no silicide or aluminide among them. They were listed beforehand, but the model was then changed after runs on closely related cycles, and a few weren't calculated. In rev-vdW-DF2 it grew the metal in 13 of 15 that did (7 if every adsorbate crowds every other, and 4 in RPBE), though two of those were only a Cu precursor's own decomposition. The count stayed at 13 until more of nitrogen's steps were added, which made it 14, but that came after these results had been seen, so the gain is no test. It grew the metal in just 2 of 12 more that had been set aside as poorer tests. It grew a conducting nitride in 2 of 10 that did, and only from 450 °C. Of 28 that gave an oxide, another nitride or nothing, it wrongly grew the conductor in 11 (4 with that crowding), and nothing in 14. With O₂ or O₃ as the only co-reactant, all 12 processes of Co, Cu, Ni and W really gave oxides, but it gave the metal in 7. It was off by a mean 122 K (23% of the absolute temperature; +89 K with its sign) in 11 lowest reported temperatures of growth, most of all on the nitrides, against 79 K for guessing their median. In 11 temperatures of decomposition, many only bounds and none on Cu or Ni, it was off by 264 K (51%; +264 K), or 135 K (26%; +84 K) with graphite, against 66 K. Those figures count as 650 °C the 2 that didn't grow below that, and the 7 that didn't decompose (1 with graphite)."], "members": [{"member": "Pt(CH2CHCH2)2", "note": "Any metal from the precursor by itself grows at this compound face's rates, though it would soon cover the face, so such growth may be false. The precursor's carbon has no sink in the model's main runs, so any that stays shuts the face, and limits the growth by assumption. A lack of deposition by the precursor alone, or a window's upper end, is therefore no sign that it's stable. In the other limit, if its carbon can also become graphite with no barrier, which may be too easy, the precursor alone first goes on depositing at 450 °C in rev-vdW-DF2.", "rev-vdW-DF2": 723.0, "RPBE": 773.0}, {"member": "Pt(CH3)2(CO)2", "note": "Any metal from the precursor by itself grows at this compound face's rates, though it would soon cover the face, so such growth may be false. The precursor's carbon has no sink in the model's main runs, so any that stays shuts the face, and limits the growth by assumption. A lack of deposition by the precursor alone, or a window's upper end, is therefore no sign that it's stable. In the other limit, if its carbon can also become graphite with no barrier, which may be too easy, the precursor alone first goes on depositing at 275 °C in rev-vdW-DF2.", "rev-vdW-DF2": 548.0, "r²SCAN+rVV10": 548.0, "optB88-vdW": 548.0, "RPBE": 623.0}, {"member": "Pt(CH3)2(cod)", "note": "Any metal from the precursor by itself grows at this compound face's rates, though it would soon cover the face, so such growth may be false. The precursor's carbon has no sink in the model's main runs, so any that stays shuts the face, and limits the growth by assumption. A lack of deposition by the precursor alone, or a window's upper end, is therefore no sign that it's stable. In the other limit, if its carbon can also become graphite with no barrier, which may be too easy, the precursor alone first goes on depositing at 550 °C in rev-vdW-DF2.", "rev-vdW-DF2": 823.0, "r²SCAN+rVV10": 848.0, "optB88-vdW": 823.0, "RPBE": 873.0}, {"member": "Pt(CH3)3Cp", "note": "No temperature can be given in r²SCAN+rVV10 and RPBE. With shared crowding, none. The precursor's carbon has no sink in the model's main runs, so any that stays shuts the face, and limits the growth by assumption. A lack of deposition by the precursor alone, or a window's upper end, is therefore no sign that it's stable. In the other limit, if its carbon can also become graphite with no barrier, which may be too easy, the precursor alone first goes on depositing at 650 °C in rev-vdW-DF2."}, {"member": "Pt(MeCp)(CH3)3", "note": "No temperature can be given in rev-vdW-DF2, r²SCAN+rVV10 and RPBE. Any metal from the precursor by itself grows at this compound face's rates, though it would soon cover the face, so such growth may be false. The precursor's carbon has no sink in the model's main runs, so any that stays shuts the face, and limits the growth by assumption. A lack of deposition by the precursor alone, or a window's upper end, is therefore no sign that it's stable. In the other limit, if its carbon can also become graphite with no barrier, which may be too easy, the precursor alone still stops up to 650 °C in rev-vdW-DF2. Other residues, or fragments that don't reach bare C, can still shut the face, so that is no sign of stability either."}, {"member": "Pt(acac)2", "note": "No temperature can be given in rev-vdW-DF2, r²SCAN+rVV10, optB88-vdW and RPBE. The precursor's carbon has no sink in the model's main runs, so any that stays shuts the face, and limits the growth by assumption. A lack of deposition by the precursor alone, or a window's upper end, is therefore no sign that it's stable. In the other limit, if its carbon can also become graphite with no barrier, which may be too easy, the precursor alone still stops up to 650 °C in rev-vdW-DF2. Other residues, or fragments that don't reach bare C, can still shut the face, so that is no sign of stability either. Near or below the simulated amounts of O*, DFT's layers rebuild the face or react, so their saturation is unsure, and a real face may go on reacting."}, {"member": "PtCl2(CO)2", "note": "Any metal from the precursor by itself grows at this compound face's rates, though it would soon cover the face, so such growth may be false. The precursor's carbon has no sink in the model's main runs, so any that stays shuts the face, and limits the growth by assumption. A lack of deposition by the precursor alone, or a window's upper end, is therefore no sign that it's stable. In the other limit, if its carbon can also become graphite with no barrier, which may be too easy, the precursor alone first goes on depositing at 450 °C in rev-vdW-DF2. Near or below the simulated amounts of Pt*, DFT's layers rebuild the face or react, so their saturation is unsure, and a real face may go on reacting.", "rev-vdW-DF2": 723.0, "r²SCAN+rVV10": 798.0, "optB88-vdW": 723.0, "RPBE": 773.0}]}, {"quantity": "the width of the film's window of self-limited growth up to 400 °C, in K (25 for each temperature in it)"}]}